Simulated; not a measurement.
{"formula": "Sr3Lu4O9", "space_group": "R3", "property": "infrared spectrum", "method": {"name": "r²SCAN, from the harmonic vibrations at Γ and the Born charges", "program": "dft", "known_error": "In our tests of r²SCAN on 200 measured infrared and Raman lines of 41 crystals, half of the frequencies were within 1.6% and nine in ten within 7%, soft ones worst, but no intensity was compared with a measurement."}, "notes": ["By symmetry, the optical modes are 15A + 15E, seen in both Raman and infrared spectra.", "Only a few kinds of bond are examined in naming a mode's motion, so it may also stretch others.", "The lines are at their harmonic, transverse frequencies. Stability away from Γ wasn't calculated. Intensities are areas, averaged over directions and for a mole of the formula as it's written. A relative one has the largest as 100. Brackets give the direction of the field that is absorbed. Only the main shares of the kinetic energy are given.", "The remaining notes are on the crystal's structure and ground state.", "The gap in r²SCAN is typically 20 to 30% too narrow, by our tests."], "values": {"infrared_active_lines": 30, "strongest_line_cm-1": 326, "its_intensity_km_per_mol": 2975, "total_intensity_km_per_mol": 11651, "highest_polar_longitudinal_frequency_cm-1": 676, "lines": [{"frequency_cm-1": 76, "symmetry": "A (∥ c)", "relative_intensity": 5, "raman_active": true, "kinetic_energy": "Sr 78%, Lu 17%"}, {"frequency_cm-1": 85, "symmetry": "E (⊥ c)", "relative_intensity": 1, "raman_active": true, "kinetic_energy": "Lu 63%, Sr 26%"}, {"frequency_cm-1": 103, "symmetry": "E (⊥ c)", "relative_intensity": 0, "raman_active": true, "kinetic_energy": "Lu 53%, Sr 35%"}, {"frequency_cm-1": 114, "symmetry": "A (∥ c)", "relative_intensity": 0, "raman_active": true, "kinetic_energy": "Sr 53%, Lu 46%"}, {"frequency_cm-1": 134, "symmetry": "A (∥ c)", "relative_intensity": 3, "raman_active": true, "kinetic_energy": "Sr 77%, Lu 16%"}, {"frequency_cm-1": 140, "symmetry": "A (∥ c)", "relative_intensity": 0, "raman_active": true, "kinetic_energy": "Lu 69%, Sr 30%"}, {"frequency_cm-1": 141, "symmetry": "E (⊥ c)", "relative_intensity": 5, "raman_active": true, "kinetic_energy": "Sr 49%, Lu 37%"}, {"frequency_cm-1": 158, "symmetry": "E (⊥ c)", "relative_intensity": 8, "raman_active": true, "kinetic_energy": "Sr 64%, Lu 29%"}, {"frequency_cm-1": 170, "symmetry": "E (⊥ c)", "relative_intensity": 0, "raman_active": true, "kinetic_energy": "Sr 55%, Lu 44%"}, {"frequency_cm-1": 185, "symmetry": "A (∥ c)", "relative_intensity": 6, "raman_active": true, "kinetic_energy": "Lu 90%"}, {"frequency_cm-1": 185, "symmetry": "E (⊥ c)", "relative_intensity": 3, "raman_active": true, "kinetic_energy": "Lu 68%, Sr 24%"}, {"frequency_cm-1": 197, "symmetry": "A (∥ c)", "relative_intensity": 2, "raman_active": true, "kinetic_energy": "Lu 63%, Sr 28%"}, {"frequency_cm-1": 204, "symmetry": "E (⊥ c)", "relative_intensity": 0, "raman_active": true, "kinetic_energy": "O 74%, Sr 16%"}, {"frequency_cm-1": 229, "symmetry": "E (⊥ c)", "relative_intensity": 29, "raman_active": true, "kinetic_energy": "O 82%, Lu 17%"}, {"frequency_cm-1": 238, "symmetry": "A (∥ c)", "relative_intensity": 45, "raman_active": true, "kinetic_energy": "O 81%, Lu 17%"}, {"frequency_cm-1": 255, "symmetry": "E (⊥ c)", "relative_intensity": 34, "raman_active": true, "kinetic_energy": "O 92%"}, {"frequency_cm-1": 259, "symmetry": "A (∥ c)", "relative_intensity": 0, "raman_active": true, "kinetic_energy": "O 98%"}, {"frequency_cm-1": 270, "symmetry": "A (∥ c)", "relative_intensity": 47, "raman_active": true, "kinetic_energy": "O 93%"}, {"frequency_cm-1": 294, "symmetry": "A (∥ c)", "relative_intensity": 0, "raman_active": true, "kinetic_energy": "O 95%"}, {"frequency_cm-1": 326, "symmetry": "E (⊥ c)", "relative_intensity": 100, "raman_active": true, "kinetic_energy": "O 92%"}, {"frequency_cm-1": 367, "symmetry": "E (⊥ c)", "relative_intensity": 3, "raman_active": true, "kinetic_energy": "O 99%"}, {"frequency_cm-1": 386, "symmetry": "E (⊥ c)", "relative_intensity": 12, "raman_active": true, "kinetic_energy": "O 99%", "motion": "stretches Lu–O"}, {"frequency_cm-1": 412, "symmetry": "A (∥ c)", "relative_intensity": 0, "raman_active": true, "kinetic_energy": "O 97%", "motion": "stretches Lu–O"}, {"frequency_cm-1": 454, "symmetry": "E (⊥ c)", "relative_intensity": 29, "raman_active": true, "kinetic_energy": "O 98%", "motion": "stretches Lu–O"}, {"frequency_cm-1": 454, "symmetry": "A (∥ c)", "relative_intensity": 11, "raman_active": true, "kinetic_energy": "O 97%", "motion": "stretches Lu–O"}, {"frequency_cm-1": 490, "symmetry": "E (⊥ c)", "relative_intensity": 21, "raman_active": true, "kinetic_energy": "O 99%", "motion": "stretches Lu–O"}, {"frequency_cm-1": 514, "symmetry": "E (⊥ c)", "relative_intensity": 9, "raman_active": true, "kinetic_energy": "O 99%", "motion": "stretches Lu–O"}, {"frequency_cm-1": 554, "symmetry": "A (∥ c)", "relative_intensity": 15, "raman_active": true, "kinetic_energy": "O 99%", "motion": "stretches Lu–O"}, {"frequency_cm-1": 604, "symmetry": "A (∥ c)", "relative_intensity": 2, "raman_active": true, "kinetic_energy": "O 98%", "motion": "stretches Lu–O"}, {"frequency_cm-1": 674, "symmetry": "A (∥ c)", "relative_intensity": 0, "raman_active": true, "kinetic_energy": "O 99%", "motion": "stretches Lu–O"}]}, "structure": {"cell": {"a": 5.862, "c": 24.71}, "sites": [["Sr", "3a", 0, 0, 0], ["Sr", "3a", 0, 0, 0.1704], ["Sr", "3a", 0, 0, 0.568], ["Lu", "3a", 0, 0, 0.3047], ["Lu", "3a", 0, 0, 0.4296], ["Lu", "3a", 0, 0, 0.743], ["Lu", "3a", 0, 0, 0.8685], ["O", "9b", 0.0218, 0.6133, 0.0351], ["O", "9b", 0.0821, 0.3449, 0.4775], ["O", "9b", 0.0875, 0.7491, 0.9188]], "relaxed_in": "r²SCAN", "starting_structure": "a guess, made by putting other elements into another crystal's structure, and relaxing or resizing it with learned potentials"}, "ground_state": {"method": "r²SCAN", "program": "dft", "energy_above_hull_meV_per_atom": 53, "magnetic_order": "none"}, "notes_on_the_results": {"notes": ["The Born charges, as means over directions and each element's atoms, are 2.47 for Sr, 3.56 for Lu and −2.41 for O. A line's dipole needn't follow from the mean Born charges, since their principal values run from 3.17 to 4.59 for Lu and from −3.39 to −1.63 for O."]}, "run_times": {"this_property": ["r²SCAN DFPT Γ-point phonons, permittivity and Born charges with their ground state (16 atoms, 49 k-points, further k-points of its own for the field's response): 47 s on 16 vCPUs (AMD EPYC)."]}}